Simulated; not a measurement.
{"formula": "CsCePo2", "space_group": "R-3m", "property": "Bader charges", "method": {"name": "r²SCAN+rVV10, with Bader's analysis of the density", "program": "our DFT code", "known_error": "In our tests on over 100 crystals, our DFT code's and VASP's mean charges of an element differed by 0.01 e in the median, and by about 0.3 e at most, in perchlorates, where our DFT code's match a calculation with all the electrons."}, "notes": ["A Bader charge is not an oxidation state: in a salt it's usually smaller, and in an alloy it also counts how the atoms share the space.", "Our own script averages the atoms' charges, and gives any maximum of the density on a bond between two like atoms of a non-metal or metalloid to those atoms.", "The values leave out spin–orbit coupling.", "The remaining notes are on the crystal's structure and ground state.", "One compound that might be among its lowest competing phases, Cs₃Ce₁₁Po₁₈ (structure by analogy, space group C2/m, with 32 atoms in its primitive cell), went uncalculated, so the energy above the hull may be too low.", "Nearly all the compounds of Po from which the hull is built are copies of like elements' compounds, so a missing competing phase is likelier than usual.", "r²SCAN leaves the 4f electron of trivalent Ce at the Fermi level, which can make an insulator a metal. A partly filled 4f shell has several states in r²SCAN, and a calculation can end in one that is up to 0.1 eV per atom above the lowest.", "The ground state leaves out spin–orbit coupling, which may narrow or close its gap.", "r²SCAN+rVV10 can choose the wrong magnetic order, or give one to a crystal that really has none."], "caution": "The crystal's structure or ground state is in some doubt; see the notes after the results.", "structure": {"cell": {"a": 4.779, "c": 27.061}, "sites": [["Cs", "3a", 0, 0, 0], ["Ce", "3b", 0, 0, 0.5], ["Po", "6c", 0, 0, 0.2332]], "relaxed_in": "r²SCAN+rVV10", "starting_structure": "a guess, made by putting other elements into another crystal's structure, with its cell estimated from like compounds, by learned potentials and a fit to DFT's volumes"}, "values": {"mean_charges_e": {"Cs": 0.74, "Ce": 1.65, "Po": -1.2}, "mean_basin_volumes_Å3": {"Cs": 41.9, "Ce": 24.3, "Po": 56.0}}, "ground_state": {"method": "r²SCAN+rVV10", "program": "our DFT code", "energy_above_hull_meV_per_atom": 0, "magnetic_order": "antiferromagnetic", "kind_of_order_is_decided_in_this_method": false}, "notes_on_the_results": {"notes": ["The remaining notes are on the crystal's structure and ground state.", "The magnetic order is undecided, since the states that were compared may fill their orbitals differently.", "Beside the open 4f shell of trivalent Ce, the gap in r²SCAN+rVV10 usually opens at the 4f levels, and one of this size was typically a third of HSE06's in our tests."]}, "run_times": {"this_property": ["Our DFT code, r²SCAN+rVV10 single point with Bader charges (8 atoms, 120 k-points, spin-polarised): 5.2 min on 16 vCPUs (Intel Xeon)."]}}